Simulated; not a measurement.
{"formula": "Sr2Pt7O18", "space_group": "P-1", "property": "plasma frequency and Fermi velocity", "method": {"name": "r²SCAN", "program": "The DFT code and BoltzTraP2 26.3.1", "known_error": "In our tests on 28 metals, its plasma frequencies missed the measured ones by 13% in the median and were mostly too high, most of all in the magnets Fe and FeSn, at 1.7 and 2.6 times the measured."}, "notes": ["BoltzTraP2 interpolated the bands from 1002 irreducible k-points. The sums over the Fermi surface are at 300 K, without spin–orbit coupling. The plasma frequency is Drude's, unscreened. All electrons are taken to have one mean free path λ, which isn't calculated. Correlations that make electrons heavier are left out.", "These are the figures of the magnetic order that is given, and can change much with that order.", "The remaining notes are on the crystal's structure and ground state.", "Without a U, r²SCAN can turn an insulating oxide or halide with moments into a metal.", "r²SCAN can give a metal moments that are too large, or that the real one lacks, and can choose the wrong order."], "caution": "Some of these results are doubtful; see the notes after them.", "structure": {"cell": {"a": 6.687, "b": 7.058, "c": 7.437, "alpha": 92.02, "beta": 96.83, "gamma": 114.25}, "sites": [["Sr", "2i", 0.3195, 0.6908, 0.1138], ["Pt", "1a", 0, 0, 0], ["Pt", "2i", 0.1764, 0.3808, 0.7002], ["Pt", "2i", 0.1939, 0.8755, 0.683], ["Pt", "2i", 0.3987, 0.2857, 0.3855], ["O", "2i", 0.0771, 0.2828, 0.9318], ["O", "2i", 0.0892, 0.6008, 0.7824], ["O", "2i", 0.0916, 0.104, 0.2645], ["O", "2i", 0.1215, 0.7765, 0.426], ["O", "2i", 0.2831, 1.0013, 0.9386], ["O", "2i", 0.3057, 0.1782, 0.6253], ["O", "2i", 0.3065, 0.5109, 0.4765], ["O", "2i", 0.4829, 0.5599, 0.8236], ["O", "2i", 0.496, 0.0716, 0.3201]], "relaxed_in": "r²SCAN", "starting_structure": "a guess, made by putting other elements into another crystal's structure, and relaxing or resizing it with learned potentials"}, "values": {"plasma_frequency_eV": 0.28, "rms_fermi_velocity_1e5_m_per_s": 0.57, "resistivity_times_mean_free_path_1e-16_ohm_m2": 389, "lowest_plasma_frequency_eV": 0.2, "highest_plasma_frequency_eV": 0.37, "resistivity_times_mean_free_path_along_best_axis_1e-16_ohm_m2": 248, "resistivity_times_mean_free_path_along_worst_axis_1e-16_ohm_m2": 651, "spin_polarisation_of_current_percent": -97}, "ground_state": {"method": "r²SCAN", "program": "dft", "energy_above_hull_meV_per_atom": 0, "magnetic_order": "ferromagnetic", "kind_of_order_is_decided_in_this_method": false}, "notes_on_the_results": {"notes": ["The plasma frequency is 0.37 eV at 5° from b, 0.25 at 20° from [111] and 0.20 at 17° from [10−1], with a root mean square of 0.28.", "The resistivity times λ is 248 × 10⁻¹⁶ Ω m² at 4° from b, 464 at 21° from [111] and 651 at 16° from [10−1], with a harmonic mean of 389.", "The mean plasma frequency is 0.04 eV for the majority spin and 0.28 eV for the minority spin, which add in squares. In these sums the two spins have 0.00 and 0.11 states per eV and atom. With one relaxation time, the current's spin polarisation is 97%, in favour of the minority spin.", "In this method it has few carriers, whose number rests on a slight overlap of the bands, so these figures are only rough.", "The remaining notes are on the crystal's structure and ground state.", "The magnetic order is undecided, since the lowest states are too close to rank with confidence.", "Spin–orbit coupling takes the ground state's density of states at the Fermi level from 0.18 to 0.26 per eV per atom."]}, "run_times": {"this_property": ["r²SCAN single point with band energies, 7 runs (27 atoms, 336 k-points, spin-polarised): from 1.8 min (bands at 320 k-points) to 3.4 min (bands at 361 k-points) on 16 vCPUs (AMD EPYC), summing to 16 min.", "BoltzTraP2, band interpolation and Boltzmann transport, 3 runs (27 atoms, 12 bands): from 4 s (141 irreducible k-points) to 7 s (1,002 irreducible k-points) on 4 vCPUs (AMD EPYC), summing to 15 s.", "Together these used 4.2 vCPU-hours."]}}